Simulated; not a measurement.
{"formula": "Y7Co2Se2", "space_group": "Imm2", "property": "Bader charges", "method": {"name": "r²SCAN, with Bader's analysis of the density", "program": "our DFT code", "known_error": "In our tests on over 100 crystals, our DFT code's and VASP's mean charges of an element differed by 0.01 e in the median, and by about 0.3 e at most, in perchlorates, where our DFT code's match a calculation with all the electrons."}, "notes": ["Sites are numbered by element in the order of the structure's list, and are given only where an element's atoms differ by 0.05 e or more.", "A Bader charge is not an oxidation state: in a salt it's usually smaller, and in an alloy it also counts how the atoms share the space.", "Our own script averages the atoms' charges, and gives any maximum of the density on a bond between two like atoms of a non-metal or metalloid to those atoms.", "Electrons between the atoms, as in an electride, count as an atom's unless the density has a maximum there.", "The remaining notes are on the crystal's structure and ground state.", "r²SCAN can give a metal moments that are too large, or that the real one lacks, and can choose the wrong order."], "values": {"mean_charges_e": {"Y": 1.21, "Co": -2.62, "Se": -1.63}, "charges_of_unlike_sites_e": {"Y1": 0.83, "Y2": 1.4, "Y3": 1.11, "Y4": 1.32, "Se1": -1.59, "Se2": -1.66}, "mean_basin_volumes_Å3": {"Y": 20.3, "Co": 33.8, "Se": 32.1}}, "structure": {"cell": {"a": 3.786, "b": 15.473, "c": 9.356}, "sites": [["Y", "2a", 0, 0, 0], ["Y", "4d", 0, 0.1226, 0.4017], ["Y", "4d", 0, 0.3126, 0.609], ["Y", "4d", 0, 0.3641, 0.2515], ["Co", "4d", 0, 0.2415, 0.9007], ["Se", "2a", 0, 0, 0.6514], ["Se", "2b", 0, 0.5, 0.7481]], "relaxed_in": "r²SCAN", "starting_structure": "a guess, made by putting other elements into a known structure and scaling its cell"}, "ground_state": {"method": "r²SCAN", "program": "our DFT code", "energy_above_hull_meV_per_atom": 32, "magnetic_order": "antiferromagnetic"}, "run_times": {"this_property": ["Our DFT code, r²SCAN single point with Bader charges (11 atoms, 320 k-points, spin-polarised): 8.4 min on 16 vCPUs (AMD EPYC)."]}}